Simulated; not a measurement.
{"formula": "RaZr(AsO4)2", "space_group": "C2/m", "property": "band gap", "method": {"name": "HSE06, without phonons or spin–orbit coupling, but for the values that name the coupling", "program": "dft", "known_error": "In our tests on crystals other than halides to which it gave 4 to 6 eV, HSE06 missed 14 measured band gaps by 0.4 eV on average, nearly always too narrow, and 28 edges of absorption by as much, either way."}, "notes": ["The change that spin–orbit coupling makes to the gap is from HSE06 made self-consistent with it.", "Coordinates of k are in the reciprocal axes of the conventional cell.", "The remaining notes are on the crystal's structure and ground state.", "Nearly all the compounds of Ra from which the hull is built are copies of like elements' compounds, so a missing competing phase is likelier than usual."], "values": {"band_gap_eV": 5.84, "gap_type": "indirect, but nearly direct", "valence_top_at": "zone-boundary point k = (1, 0, 0)", "conduction_bottom_at": "zone-boundary point k = (1, 0, −0.5)", "least_direct_gap_eV": 5.86, "least_direct_gap_at": "zone-boundary point k = (1, 0, 0)", "band_gap_with_spin_orbit_eV": 5.84, "least_direct_gap_with_spin_orbit_eV": 5.86}, "structure": {"cell": {"a": 8.748, "b": 5.59, "c": 8.175, "beta": 93.78}, "sites": [["Ra", "2a", 0, 0, 0], ["Zr", "2c", 0, 0, 0.5], ["As", "4i", 0.3681, 0, 0.7136], ["O", "4i", 0.2295, 0, 0.5615], ["O", "4i", 0.3112, 0, 0.9033], ["O", "8j", 0.0223, 0.2536, 0.3126]], "relaxed_in": "r²SCAN", "starting_structure": "a guess, made by putting other elements into another crystal's structure, with its cell estimated from like compounds, by learned potentials and a fit to DFT's volumes"}, "ground_state": {"method": "r²SCAN", "program": "dft", "energy_above_hull_meV_per_atom": 0, "band_gap_eV": 4.6, "band_gap_with_spin_orbit_eV": 4.6, "magnetic_order": "none"}, "run_times": {"this_property": ["HSE06 single point with band energies, 2 runs (12 atoms): 10 s (18 k-points, bands at 1 k-point) and 18 s (30 k-points, bands at 5 k-points) on 16 vCPUs.", "HSE06+SOC single point with band energies (12 atoms, 18 k-points, bands at 1 k-point): 2.6 min on 32 vCPUs (Intel Xeon).", "Together these used 90 vCPU-minutes."]}}